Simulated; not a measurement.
{"material": "P4mm BaTiO₃(100) on Fm-3m LaAs(100)", "family": "junctions of semiconductors and insulators", "design": {"substrate": "LaAs", "film": "BaTiO3", "fit": 1}, "method": "Our DFT code. r²SCAN+rVV10 with PAW at 480 eV and a dipole correction, on two stoichiometric slabs that meet at one interface, in vacuum. A metal's slab is about 12 Å thick, and another's about 18 to 22 Å, or less in the densest crystals. The learned potential PET-MAD, with D3, thins the strained film, relaxes each slab's far face, and searches the placings of a few stored endings. It moves a magnetic metal, and some other magnets, only as a whole, and those thin as a usual metal does. For up to three pairs of endings, DFT then relaxes up to 6 Å on each side of the interface, with the rest of the film rigid, and the same atoms of each slab alone. The values are those of the pair with the highest work of separation less the cost of its two cuts, which is the potential's less what the bare slabs gain in DFT. Band edges are the unstrained bulk crystals' in HSE06, plus spin–orbit shifts from r²SCAN in VASP where an element is as heavy as Cu (in a magnet, only with Se, Br, Te or I). They are lined up by the atoms' potentials in each slab's middle, and followed to the interface along any field there. Where a metal's carriers enter r²SCAN's own bands, they are read just behind the relaxed atoms. The crystals were relaxed once beforehand in VASP's r²SCAN+rVV10, and PET-MAD ranked their faces.", "check_against_measurements": {"summary": "The valence offsets were compared with published measurements on 103 pairs, whatever face was measured, and the conduction offsets on 40, many of them derived from measured gaps. They were 0.91 and 0.93 eV off (root mean square). Half of the valence offsets were within 0.38 eV, but 19 missed by over 1 eV, and the worst by 3.9 eV. Sorted afterwards, those with a face that is said to be made neutral by a partly filled plane, or with a warning of a field, did no better than predicting no change, and those with a gap of over 6 eV were about 1.2 eV off. The work and the dipole are unchecked. About a fifth of the library was added after this comparison: most of its magnets, ordered alloys and semimetals, every crystal of over 24 atoms, and those with Pr, Nd or a noble gas.", "properties": {"valence offset": {"bar": "missed, with a mean error in a change of 0.92 eV, against a bar of 0.35 and 1.76 for predicting no change", "least_change_taken_as_resolved": "0.95 eV"}, "conduction offset": {"bar": "missed, with a mean error in a change of 0.70 eV, against a bar of 0.35 and 1.42 for predicting no change", "least_change_taken_as_resolved": "0.95 eV"}}}, "known_limit": "Our DFT code often warns that a k-mesh, which is shifted off Γ, lacks the crystal's symmetry. For 107 bulk crystals with that warning, the HSE06 gaps were within 0.1 eV of VASP's. Its effect on the slabs is untested.", "no_result": "LaAs has no gap in HSE06 with spin–orbit coupling.", "run_times": ["r²SCAN+rVV10 potentials and edges of a bulk crystal in our DFT code, 2 runs (2 to 5 atoms): 5 to 7 s each on 16 vCPUs (AMD EPYC, Intel Xeon).", "HSE06 band edges of a bulk crystal in our DFT code, 2 runs (2 to 5 atoms): 5 to 14 s each on 16 vCPUs (AMD EPYC, Intel Xeon).", "structure search with the learned potential PET-MAD and D3 (189 atoms): 433 s on 16 vCPUs (AMD EPYC)."]}